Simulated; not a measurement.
{"series": "Single impacts of an atom at 25 eV on a rearranged form of amorphous Al₂O₃ with F, along the normal, aimed at point 1 of an evenly scattered sequence", "what_changes": "the projectile", "about": "These values are gathered from the members' own records, and the series may have further members that aren't given here. A pair of members is compared in the methods that have both. The methods disagree on it if two put it in opposite orders, each by more than any stated margin, and it's otherwise too close to tell if one is within that margin. Signs are counted likewise. A percentage is null where the mean size is within the margin. Agreement between methods doesn't show that they're right.", "quantities": [{"quantity": "the share of its energy that the projectile takes away, in %", "methods_and_checks": ["Each value is from one trajectory of a neutral atom into a slab at rest, by Born–Oppenheimer dynamics in VASP in the functional that is named. It hasn't been checked against measurements. The periodic cells are small, which can change what leaves and the damage. Such cells were tested against much larger ones with Ar, on a learned potential. Where either cell lost an atom off its top, both lost as many in about 70%. The counts of broken bonds differed by 28% of their mean. Bonds are judged by distance."], "members": [{"member": "H", "note": "In r²SCAN: The H is reflected, and keeps 21.78 eV (87.1% of its energy). Nothing else leaves within 82 fs. No bond is left broken or new.", "r²SCAN": 87.1}, {"member": "Ar", "note": "In r²SCAN: The Ar is reflected, and keeps 3.77 eV (15.1% of its energy). Nothing else leaves within 227 fs. No bond is left broken or new.", "r²SCAN": 15.1}]}, {"quantity": "the projectile's greatest depth beneath the host's highest atom, in Å", "methods_and_checks": ["Each value is from one trajectory of a neutral atom into a slab at rest, by Born–Oppenheimer dynamics in VASP in the functional that is named. It hasn't been checked against measurements."], "members": [{"member": "H", "r²SCAN": 1.5}, {"member": "Ar", "r²SCAN": 0.44}]}, {"quantity": "the greatest kinetic energy of any of the slab's atoms, in eV", "methods_and_checks": ["Each value is from one trajectory of a neutral atom into a slab at rest, by Born–Oppenheimer dynamics in VASP in the functional that is named. It hasn't been checked against measurements."], "members": [{"member": "H", "r²SCAN": 1.45}, {"member": "Ar", "r²SCAN": 5.62}]}, {"quantity": "the potential energy at the step with the greatest force on the projectile, in eV", "methods_and_checks": ["Single points in VASP on structures from one r²SCAN trajectory for each member, counted from the slab at rest and the projectile far away. All the methods share those structures, and what an impact leaves is partly chance, so their agreement doesn't make a jump between members a trend. No such energy has been checked against a measurement."], "members": [{"member": "H", "r²SCAN": 12.66, "r²SCAN+rVV10": 12.59, "PBEsol": 12.24, "RPBE": 12.76}, {"member": "Ar", "r²SCAN": 7.97, "r²SCAN+rVV10": 7.78, "PBEsol": 7.49, "RPBE": 8.49, "HSE06": 8.08}], "agreement": {"margin": 0.2, "all methods": {"on_each_member's_sign": {"agree": 2, "disagree": 0}, "on_each_pair's_order": {"agree": 1, "disagree": 0}}, "r²SCAN+rVV10 against r²SCAN": {"on_each_member's_sign": {"agree": 2, "disagree": 0}, "on_each_pair's_order": {"agree": 1, "disagree": 0}, "mean_difference": -0.13, "mean_absolute_difference_as_percent_of_the_mean_size": 1.3, "mean_absolute_difference_in_changes_between_members_as_percent_of_their_mean_size": 2.6}, "PBEsol against r²SCAN": {"on_each_member's_sign": {"agree": 2, "disagree": 0}, "on_each_pair's_order": {"agree": 1, "disagree": 0}, "mean_difference": -0.45, "mean_absolute_difference_as_percent_of_the_mean_size": 4.4, "mean_absolute_difference_in_changes_between_members_as_percent_of_their_mean_size": 1.3}, "RPBE against r²SCAN": {"on_each_member's_sign": {"agree": 2, "disagree": 0}, "on_each_pair's_order": {"agree": 1, "disagree": 0}, "mean_difference": 0.31, "mean_absolute_difference_as_percent_of_the_mean_size": 3.0, "mean_absolute_difference_in_changes_between_members_as_percent_of_their_mean_size": 9.0}}}]}